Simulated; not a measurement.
{"material": "I-43d Bi₄Ge₃O₁₂(100) on Fd-3m MgIn₂S₄(100)", "family": "junctions of semiconductors and insulators", "design": {"substrate": "MgIn2S4", "film": "Bi4Ge3O12", "fit": 1}, "method": "One abrupt interface between two stoichiometric slabs in vacuum, at 0 K, with the film strained to the substrate. Indices are on the axes of each space group's standard setting. Each crystal was relaxed beforehand in r²SCAN+rVV10 in VASP. The learned potential PET-MAD ranked its faces and endings, and with D3 chose the arrangement, and but for magnetic metals and some other magnets set the film's thinning and inner displacements and each slab's far face, which DFT holds as they are. r²SCAN+rVV10 in our DFT code (PAW, 480 eV, dipole correction) relaxed up to 6 Å on each side of the interface, and the same atoms of each slab alone, for up to three pairs of endings. The values are those of the pair with the highest work of separation less the cost of its two cuts, which is the potential's less what the bare slabs gain in DFT. Band edges are those of the unstrained bulk crystals in HSE06, plus any spin–orbit shift, lined up by the atoms' potentials in each slab's middle, and followed to the interface along any field there. The spin–orbit shifts of Bi₄Ge₃O₁₂ are HSE06's own, on that build. They're how far the whole zone's edges move, against the mean potential, when the coupling is turned on. The spin–orbit shifts of MgIn₂S₄ are from r²SCAN in VASP.", "check_against_measurements": {"summary": "The valence offsets were compared with published measurements on 103 pairs, whatever face was measured, and the conduction offsets on 40, many of them derived from measured gaps. They were 0.91 and 0.93 eV off (root mean square). Half of the valence offsets were within 0.38 eV, but 19 missed by over 1 eV, and the worst by 3.9 eV. Sorted afterwards, those with a face that is said to be made neutral by a partly filled plane, or with a warning of a field, did no better than predicting no change, and those with a gap of over 6 eV were about 1.2 eV off. The work and the dipole are unchecked. About a fifth of the library was added after this comparison: most of its magnets, ordered alloys and semimetals, every crystal of over 24 atoms, and those with Pr, Nd or a noble gas.", "properties": {"valence offset": {"bar": "missed, with a mean error in a change of 0.92 eV, against a bar of 0.35 and 1.76 for predicting no change", "least_change_taken_as_resolved": "0.95 eV"}, "conduction offset": {"bar": "missed, with a mean error in a change of 0.70 eV, against a bar of 0.35 and 1.42 for predicting no change", "least_change_taken_as_resolved": "0.95 eV"}}}, "known_limit": "Our DFT code often warns that a k-mesh, which is shifted off Γ, lacks the crystal's symmetry. For 107 bulk crystals with that warning, the HSE06 gaps were within 0.1 eV of VASP's. Its effect on the slabs is untested.", "warnings": ["Only those faces of Bi₄Ge₃O₁₂ that have small cells were tried, so it may have one of lower energy.", "Nothing tests how far the two crystals would react in time, or whether this interface could be grown. Other faces, endings or oxygen contents can give very different values."], "caution": "Some of these results are doubtful; see the notes after them.", "substrate": {"formula": "MgIn2S4", "space_group": "Fd-3m", "lattice_lengths_A": [10.764, 10.764, 10.764], "face": "(100)", "cells_in_the_ending": 1, "outer_planes_before_relaxing": "InS₂, Mg at 1.4 Å, In₂S₄ at 2.8 Å (the cut goes through a plane of In₂S₄, and leaves it partly filled, with InS₂)", "on_the_relaxed_bare_face": "each element's outermost atom lies at a depth of 0.0 Å for S, 0.8 Å for In and 2.1 Å for Mg", "hse06_gap_eV": 2.73, "r2scan_rvv10_gap_without_spin_orbit_coupling_eV": 2.16, "spin_orbit_coupling_included": true, "bare_ionisation_energy_eV": 7.52, "bare_electron_affinity_eV": 4.79}, "film": {"formula": "Bi4Ge3O12", "space_group": "I-43d", "lattice_lengths_A": [10.468, 10.468, 10.468], "face": "(100)", "cells_in_the_ending": 1, "outer_planes_before_relaxing": "O, Ge at 1.3 Å, O₂ at 1.7 Å, Bi₂O₂ at 2.1 Å (the cut goes through a plane of GeO₄, and leaves it partly filled, with O)", "on_the_relaxed_bare_face": "each element's outermost atom lies at a depth of 0.0 Å for O, 1.4 Å for Ge and 1.9 Å for Bi", "note": "The lattice lengths are the unstrained crystal's, and the bare levels the strained film's.", "hse06_gap_eV": 4.44, "r2scan_rvv10_gap_without_spin_orbit_coupling_eV": 4.15, "spin_orbit_coupling_included": true, "bare_ionisation_energy_eV": 7.8, "bare_electron_affinity_eV": 3.36}, "fit": "1 cell of Bi₄Ge₃O₁₂(100) on 2 of MgIn₂S₄(100), with [010] along [001], in 115.9 Å² and 231 atoms; the film is strained by +2.8% and +2.8% in the plane and −1.1% along its normal", "values": {"valence_offset_eV": null, "conduction_offset_eV": null, "work_of_separation_J_per_m2": null, "shortest_distance_across_A": null, "interface_dipole_eV": null, "alignment": null}, "standard_errors": {}, "definitions": {"valence_offset_eV": "The film's valence edge less the substrate's.", "conduction_offset_eV": "The film's conduction edge less the substrate's.", "work_of_separation_J_per_m2": "The energy to part the interface into two relaxed slabs, with the film still strained.", "shortest_distance_across_A": "The shortest distance between an atom of the substrate and one of the film.", "interface_dipole_eV": "How far joining raises the film's levels against the substrate's, from where a common vacuum level puts them."}, "search": ["MgIn₂S₄ ends, before relaxing and in one cell of its face, in InS₂, Mg at 1.4 Å, In₂S₄ at 2.8 Å (the cut goes through a plane of In₂S₄, and leaves it partly filled, with InS₂)", "Bi₄Ge₃O₁₂ ends, before relaxing and in one cell of its face, in O, Ge at 1.3 Å, O₂ at 1.7 Å, Bi₂O₂ at 2.1 Å (the cut goes through a plane of GeO₄, and leaves it partly filled, with O)"], "other_endings": [], "bonding": null, "structure": {"cell_A": [[7.612, 7.612, 0.0], [-7.612, 7.612, 0.0], [0.0, 0.0, 53.76]], "symbols": "S In S Mg S S In In S S Mg S S In In S S Mg S S In In S S Mg S S In In S S Mg S S In In S S Mg S S In In S S Mg S In S S In S Mg S S In In S S Mg S S In In S S Mg S S In In S S Mg S S In In S S Mg S S In In S S Mg S S In In S S Mg S In S O Ge O O O O Bi Bi Ge O O O Bi Bi O O O O Ge Ge O O O O Bi Bi Ge O O O O Bi Bi O O O O Ge Ge O O O O Bi Bi Ge O O O O Bi Bi O O O O Ge Ge O O O O Bi Bi Ge O O O O Bi Bi O O O O Ge Ge O O O O Bi Bi Ge O O O O Bi Bi O O O O Ge Ge O O O O Bi Bi Ge O O O O Bi Bi O O O O Ge Ge O O O O Bi Bi Ge O O O Bi Bi O O O O Ge O", "substrate_atoms": 98, "positions_from_the_learned_potential_A": [[-1.97, 8.13, 7.08], [-3.77, 9.38, 7.85], [2.02, 3.24, 7.53], [-1.04, 7.67, 9.22], [3.93, 5.58, 9.97], [-3.71, 9.56, 10.39], [1.96, 3.84, 9.97], [-1.96, 11.49, 10.59], [-0.1, 9.7, 10.34], [-0.02, 13.24, 10.23], [-3.77, 7.39, 11.63], [-1.71, 11.46, 13.06], [1.86, 3.84, 12.72], [0.11, 5.74, 12.91], [0.07, 1.94, 12.92], [-5.77, 7.64, 13.0], [-1.73, 7.59, 12.99], [3.81, 3.81, 14.27], [0.0, 1.8, 15.54], [0.0, 5.81, 15.54], [-1.9, 7.61, 15.62], [-5.71, 7.61, 15.62], [3.81, 5.81, 15.69], [-3.81, 9.41, 15.69], [-0.0, 11.42, 16.96], [-5.61, 7.61, 18.23], [-2.01, 7.61, 18.23], [-3.81, 9.51, 18.31], [3.81, 5.71, 18.31], [-2.01, 11.42, 18.38], [2.01, 3.81, 18.38], [0.0, 0.0, 19.65], [3.83, 5.62, 20.95], [-3.81, 9.7, 20.96], [1.84, 3.89, 20.97], [-1.87, 11.48, 21.01], [0.02, 9.67, 20.9], [0.04, 13.27, 21.14], [4.03, 7.64, 22.37], [-1.6, 11.36, 23.64], [1.51, 3.74, 23.53], [-0.25, 5.67, 23.83], [-0.25, 1.82, 23.35], [1.85, 7.42, 23.49], [-1.75, 7.71, 23.91], [-3.88, 11.23, 24.39], [0.21, 5.89, 26.35], [2.44, 6.76, 25.87], [-3.78, 9.48, 26.23], [5.64, 8.13, 7.08], [3.84, 9.38, 7.85], [2.02, 10.85, 7.53], [6.57, 7.67, 9.22], [-3.68, 5.58, 9.97], [3.9, 9.56, 10.39], [1.96, 11.46, 9.97], [-1.96, 3.88, 10.59], [-0.1, 2.09, 10.34], [-0.02, 5.63, 10.23], [3.84, 7.39, 11.63], [-1.71, 3.85, 13.06], [1.86, 11.46, 12.72], [0.11, 13.35, 12.91], [0.07, 9.55, 12.92], [1.84, 7.64, 13.0], [5.88, 7.59, 12.99], [-3.81, 3.81, 14.27], [0.0, 9.41, 15.54], [0.0, 13.42, 15.54], [5.71, 7.61, 15.62], [1.9, 7.61, 15.62], [-3.81, 5.81, 15.69], [3.81, 9.41, 15.69], [-0.0, 3.81, 16.96], [2.01, 7.61, 18.23], [5.61, 7.61, 18.23], [3.81, 9.51, 18.31], [-3.81, 5.71, 18.31], [-2.01, 3.81, 18.38], [2.01, 11.42, 18.38], [0.0, 7.61, 19.65], [-3.84, 5.69, 20.95], [3.82, 9.65, 20.92], [1.93, 11.47, 21.01], [-1.99, 3.9, 21.01], [-0.09, 2.07, 20.89], [-0.08, 5.63, 21.1], [-3.68, 7.71, 22.4], [-1.98, 3.76, 23.71], [1.84, 11.3, 23.62], [0.15, 13.36, 23.81], [0.1, 9.35, 23.39], [-5.82, 7.86, 23.76], [5.88, 7.55, 24.04], [3.65, 11.51, 25.52], [1.02, 13.32, 26.25], [-5.86, 8.06, 26.39], [3.14, 9.18, 26.27], [0.02, 9.51, 46.68], [0.03, 9.7, 45.06], [-2.98, 8.73, 44.14], [1.46, 1.87, 44.44], [-0.97, 13.4, 43.03], [0.05, 11.16, 44.12], [-2.51, 12.04, 43.78], [1.21, 13.09, 43.94], [-4.68, 9.0, 43.64], [-0.05, 8.47, 43.82], [2.96, 11.86, 43.79], [3.7, 5.97, 43.43], [-1.72, 7.35, 43.08], [0.25, 3.27, 42.99], [-1.83, 3.92, 43.28], [0.77, 5.42, 43.06], [-4.38, 10.53, 42.75], [-5.03, 7.4, 42.9], [2.3, 5.95, 42.39], [-3.45, 3.94, 42.59], [-2.15, 11.61, 41.76], [1.14, 12.83, 41.81], [2.42, 7.57, 41.7], [3.74, 10.04, 41.74], [4.91, 8.16, 41.56], [1.26, 9.44, 41.58], [-0.66, 12.61, 41.3], [2.53, 4.9, 40.97], [-3.5, 5.22, 41.32], [-0.48, 8.01, 41.22], [-0.96, 1.9, 41.21], [-5.01, 6.76, 40.84], [-3.94, 10.67, 40.65], [-3.05, 7.97, 40.91], [1.74, 1.89, 40.72], [-1.2, 14.0, 40.33], [-0.09, 11.2, 40.27], [0.21, 2.06, 39.9], [-1.62, 7.79, 39.89], [4.56, 8.35, 39.48], [1.6, 9.11, 39.48], [-1.38, 6.2, 39.18], [-0.06, 3.66, 39.19], [-2.62, 4.38, 39.02], [1.18, 5.47, 39.02], [3.08, 8.73, 38.6], [0.13, 0.86, 38.63], [-1.57, 9.0, 38.62], [2.83, 4.08, 38.59], [-4.26, 5.78, 38.58], [6.34, 6.83, 38.19], [-0.17, 10.64, 38.19], [-1.99, 11.88, 38.02], [0.55, 13.2, 38.02], [3.46, 10.22, 37.73], [2.71, 7.25, 37.72], [-5.48, 5.89, 37.31], [-3.58, 11.58, 37.31], [-2.17, 4.46, 36.9], [0.73, 5.4, 36.9], [-5.24, 7.47, 36.57], [-3.82, 10.0, 36.58], [-2.63, 8.18, 36.42], [1.18, 1.68, 36.42], [-0.72, 4.93, 36.02], [2.32, 12.32, 36.01], [3.85, 5.15, 36.02], [7.11, 7.97, 36.01], [-0.94, 9.5, 36.02], [2.53, 6.83, 35.61], [3.65, 10.64, 35.61], [4.35, 8.03, 35.45], [1.82, 9.44, 35.46], [-1.2, 6.37, 35.13], [-0.25, 3.49, 35.13], [0.24, 9.68, 34.72], [5.93, 7.79, 34.71], [-3.05, 8.35, 34.3], [-6.02, 9.11, 34.3], [-1.38, 13.81, 34.0], [-0.06, 11.27, 34.01], [-2.62, 11.99, 33.84], [1.18, 13.09, 33.84], [-4.53, 8.73, 33.43], [0.13, 8.47, 33.45], [6.04, 9.0, 33.44], [2.83, 11.69, 33.41], [3.35, 5.78, 33.4], [-1.27, 6.83, 33.01], [-0.17, 3.03, 33.01], [-1.99, 4.27, 32.85], [0.55, 5.59, 32.84], [-4.14, 10.21, 32.57], [-4.95, 7.25, 32.56], [2.14, 5.87, 32.14], [-3.58, 3.96, 32.14], [-2.11, 11.99, 31.75], [0.69, 13.07, 31.7], [2.41, 7.4, 31.31], [3.8, 10.0, 31.45], [5.04, 8.14, 31.24], [1.2, 9.25, 31.35], [-0.68, 12.49, 30.72], [2.28, 4.61, 30.91], [-3.81, 5.1, 30.79], [-0.38, 7.8, 30.88], [-0.72, 1.6, 30.76], [-5.09, 6.87, 30.49], [-3.85, 10.61, 30.49], [-3.19, 8.02, 30.36], [-5.65, 9.31, 30.21], [5.92, 6.32, 30.1], [-0.44, 10.7, 30.27], [0.39, 1.92, 29.43], [-1.62, 7.69, 29.62], [4.65, 8.67, 29.15], [1.73, 9.29, 29.17], [-1.44, 6.0, 29.16], [-0.08, 3.5, 28.84], [-2.48, 4.14, 28.91], [1.11, 5.4, 28.9], [3.11, 8.51, 28.37], [0.42, 0.74, 28.07], [-1.33, 8.79, 28.32], [2.66, 3.94, 28.39], [-1.19, 14.01, 28.01], [-0.08, 10.51, 28.18], [-2.12, 11.84, 27.87], [0.2, 12.77, 29.03], [-3.32, 4.62, 27.14], [2.87, 6.79, 28.03], [3.91, 3.92, 27.19], [3.68, 5.0, 25.8]], "relaxed_positions_A": [[-1.97, 8.13, 7.08], [-3.77, 9.38, 7.85], [2.02, 3.24, 7.53], [-1.04, 7.67, 9.22], [3.93, 5.58, 9.97], [-3.71, 9.56, 10.39], [1.96, 3.84, 9.97], [-1.96, 11.49, 10.59], [-0.1, 9.7, 10.34], [-0.02, 13.24, 10.23], [-3.77, 7.39, 11.63], [-1.71, 11.46, 13.06], [1.86, 3.84, 12.72], [0.11, 5.74, 12.91], [0.07, 1.94, 12.92], [-5.77, 7.64, 13.0], [-1.73, 7.59, 12.99], [3.81, 3.81, 14.27], [0.0, 1.8, 15.54], [0.0, 5.81, 15.54], [-1.9, 7.61, 15.62], [-5.71, 7.61, 15.62], [3.81, 5.81, 15.69], [-3.81, 9.41, 15.69], [0.0, 11.42, 16.96], [-5.61, 7.61, 18.23], [-2.01, 7.61, 18.23], [-3.81, 9.51, 18.31], [3.81, 5.71, 18.31], [-2.01, 11.42, 18.38], [2.01, 3.81, 18.38], [0.0, 0.0, 19.65], [3.83, 5.62, 20.95], [-3.81, 9.7, 20.95], [1.84, 3.88, 20.98], [-1.87, 11.49, 21.01], [0.03, 9.67, 20.91], [0.04, 13.27, 21.14], [4.04, 7.65, 22.37], [-1.61, 11.38, 23.62], [1.52, 3.74, 23.53], [-0.24, 5.68, 23.82], [-0.24, 1.82, 23.37], [1.86, 7.43, 23.49], [-1.73, 7.71, 23.9], [-3.88, 11.23, 24.41], [0.23, 5.87, 26.35], [2.45, 6.77, 25.88], [-3.78, 9.48, 26.26], [5.64, 8.13, 7.08], [3.84, 9.38, 7.85], [2.02, 10.85, 7.53], [6.57, 7.67, 9.22], [-3.68, 5.58, 9.97], [3.9, 9.56, 10.39], [1.96, 11.46, 9.97], [-1.96, 3.88, 10.59], [-0.1, 2.09, 10.34], [-0.02, 5.63, 10.23], [3.84, 7.39, 11.63], [-1.71, 3.85, 13.06], [1.86, 11.46, 12.72], [0.11, 13.35, 12.91], [0.07, 9.55, 12.92], [1.84, 7.64, 13.0], [5.88, 7.59, 12.99], [-3.81, 3.81, 14.27], [0.0, 9.41, 15.54], [0.0, 13.42, 15.54], [5.71, 7.61, 15.62], [1.9, 7.61, 15.62], [-3.81, 5.81, 15.69], [3.81, 9.41, 15.69], [0.0, 3.81, 16.96], [2.01, 7.61, 18.23], [5.61, 7.61, 18.23], [3.81, 9.51, 18.31], [-3.81, 5.71, 18.31], [-2.01, 3.81, 18.38], [2.01, 11.42, 18.38], [0.0, 7.61, 19.65], [-3.84, 5.69, 20.95], [3.82, 9.64, 20.92], [1.93, 11.47, 21.02], [-1.98, 3.9, 21.01], [-0.09, 2.06, 20.9], [-0.09, 5.63, 21.09], [-3.67, 7.71, 22.4], [-1.97, 3.76, 23.71], [1.84, 11.3, 23.62], [0.16, 13.37, 23.82], [0.1, 9.36, 23.41], [-5.8, 7.86, 23.76], [5.88, 7.55, 24.04], [3.68, 11.52, 25.52], [1.03, 13.31, 26.25], [-5.85, 8.05, 26.41], [3.08, 9.21, 26.3], [0.01, 9.52, 46.68], [0.02, 9.7, 45.06], [-2.99, 8.74, 44.14], [1.45, 1.87, 44.44], [-0.98, 13.4, 43.04], [0.04, 11.16, 44.12], [-2.52, 12.04, 43.78], [1.2, 13.09, 43.94], [-4.69, 9.0, 43.64], [-0.06, 8.47, 43.82], [2.95, 11.87, 43.79], [3.69, 5.97, 43.43], [-1.73, 7.36, 43.08], [0.24, 3.27, 42.99], [-1.84, 3.92, 43.28], [0.76, 5.42, 43.06], [-4.39, 10.53, 42.75], [-5.04, 7.4, 42.9], [2.29, 5.95, 42.39], [-3.46, 3.95, 42.59], [-2.16, 11.61, 41.76], [1.13, 12.83, 41.81], [2.41, 7.57, 41.7], [3.73, 10.04, 41.74], [4.9, 8.17, 41.56], [1.25, 9.44, 41.58], [-0.67, 12.61, 41.31], [2.52, 4.9, 40.97], [-3.51, 5.23, 41.32], [-0.49, 8.01, 41.22], [-0.97, 1.91, 41.21], [-5.02, 6.76, 40.84], [-3.95, 10.68, 40.65], [-3.06, 7.98, 40.92], [1.73, 1.9, 40.72], [-1.21, 14.0, 40.33], [-0.1, 11.2, 40.27], [0.2, 2.06, 39.9], [-1.63, 7.79, 39.89], [4.55, 8.35, 39.48], [1.59, 9.12, 39.48], [-1.39, 6.2, 39.18], [-0.07, 3.66, 39.19], [-2.63, 4.39, 39.02], [1.17, 5.48, 39.02], [3.07, 8.74, 38.6], [0.12, 0.87, 38.63], [-1.58, 9.0, 38.62], [2.82, 4.09, 38.59], [-4.27, 5.78, 38.58], [6.33, 6.83, 38.19], [-0.18, 10.65, 38.19], [-2.0, 11.89, 38.02], [0.54, 13.21, 38.02], [3.45, 10.22, 37.73], [2.7, 7.25, 37.73], [-5.49, 5.89, 37.31], [-3.59, 11.58, 37.31], [-2.18, 4.46, 36.9], [0.72, 5.41, 36.9], [-5.25, 7.48, 36.57], [-3.83, 10.0, 36.58], [-2.64, 8.18, 36.42], [1.17, 1.69, 36.42], [-0.73, 4.93, 36.02], [2.31, 12.32, 36.02], [3.84, 5.15, 36.02], [7.1, 7.97, 36.01], [-0.95, 9.5, 36.02], [2.52, 6.84, 35.61], [3.64, 10.64, 35.61], [4.34, 8.03, 35.45], [1.81, 9.45, 35.46], [-1.21, 6.38, 35.13], [-0.26, 3.49, 35.13], [0.23, 9.69, 34.73], [5.92, 7.79, 34.72], [-3.06, 8.35, 34.3], [-6.02, 9.12, 34.3], [-1.39, 13.81, 34.01], [-0.07, 11.27, 34.01], [-2.63, 12.0, 33.84], [1.17, 13.09, 33.84], [-4.54, 8.74, 33.43], [0.12, 8.48, 33.45], [6.03, 9.0, 33.44], [2.82, 11.7, 33.41], [3.34, 5.78, 33.4], [-1.28, 6.83, 33.01], [-0.18, 3.03, 33.02], [-2.0, 4.27, 32.85], [0.54, 5.6, 32.84], [-4.16, 10.21, 32.58], [-4.94, 7.25, 32.55], [2.13, 5.87, 32.14], [-3.59, 3.96, 32.14], [-2.13, 12.0, 31.77], [0.69, 13.06, 31.72], [2.39, 7.39, 31.3], [3.8, 10.0, 31.45], [5.04, 8.14, 31.24], [1.19, 9.24, 31.36], [-0.69, 12.49, 30.73], [2.27, 4.6, 30.92], [-3.82, 5.1, 30.8], [-0.38, 7.8, 30.88], [-0.72, 1.59, 30.76], [-5.09, 6.87, 30.49], [-3.86, 10.61, 30.5], [-3.2, 8.02, 30.36], [-5.66, 9.31, 30.22], [5.92, 6.31, 30.11], [-0.46, 10.69, 30.28], [0.39, 1.92, 29.44], [-1.63, 7.69, 29.62], [4.66, 8.69, 29.14], [1.72, 9.27, 29.19], [-1.45, 5.99, 29.17], [-0.09, 3.5, 28.85], [-2.48, 4.13, 28.92], [1.11, 5.41, 28.91], [3.11, 8.51, 28.38], [0.43, 0.74, 28.08], [-1.33, 8.79, 28.32], [2.64, 3.94, 28.38], [-1.19, 14.0, 28.03], [-0.08, 10.5, 28.21], [-2.12, 11.83, 27.88], [0.2, 12.77, 29.05], [-3.29, 4.62, 27.15], [2.88, 6.79, 28.04], [3.9, 3.93, 27.2], [3.69, 5.01, 25.81]], "largest_force_eV_per_A": 0.051}, "notes_on_the_results": {"warnings": ["MgIn₂S₄'s bare levels, and so the dipole, are those of its partly filled plane, and may be far from a real surface's. So may the line-up, where the crystals hardly bond.", "Bi₄Ge₃O₁₂'s bare levels, and so the dipole, are those of its partly filled plane, and may be far from a real surface's. So may the line-up, where the crystals hardly bond.", "The joined cell has rearranged, moving an atom of O in Bi₄Ge₃O₁₂ by 2.2 Å, and another search could end elsewhere.", "The crystals have begun to react or mix, and the values include that. These atoms have lost at least half of their shortest bonds to their own crystal, and are bonded to the other: 1 O of Bi₄Ge₃O₁₂ (from Ge to Mg).", "Alone, the slab of Bi₄Ge₃O₁₂ has rearranged, moving an atom of O by 3.7 Å. Its bare levels are that slab's, and the work is measured against it.", "The comparison with measurements had no search of the whole zone, and took every spin–orbit shift from r²SCAN, so it doesn't test how the edges of Bi₄Ge₃O₁₂ are found here."], "why_null": "Values of valence_offset_eV, conduction_offset_eV, work_of_separation_J_per_m2, shortest_distance_across_A, interface_dipole_eV, alignment and bonding that aren't known to be sound are left out."}, "run_times": ["structure search with the learned potential PET-MAD and D3 (231 atoms): 1,540 s on 16 vCPUs (AMD EPYC).", "r²SCAN+rVV10 potentials and edges of a bulk crystal in our DFT code, 2 runs (14 to 38 atoms): 9 to 28 s each on 16 vCPUs (AMD EPYC).", "HSE06 band edges of a bulk crystal in our DFT code (14 atoms): 21 s on 16 vCPUs (Intel Xeon).", "HSE06 band edges of a bulk crystal in our DFT code (38 atoms): 45 s on 60 vCPUs (AMD EPYC).", "r²SCAN+rVV10 relaxation of a slab in our DFT code, 3 runs (98 to 231 atoms): 119 to 469 s each on 16 vCPUs (Intel Xeon).", "r²SCAN+rVV10 single point of a slab in our DFT code, 3 runs (98 to 231 atoms): 82 to 447 s each on 16 vCPUs (Intel Xeon).", "HSE06 band edges of MgIn₂S₄, at listed points and over the zone, in our DFT code (14 atoms): 29 s on 16 vCPUs (Intel Xeon).", "HSE06 band edges of Bi₄Ge₃O₁₂, at listed points and over the zone, in our DFT code (38 atoms): 43 s on 16 vCPUs (AMD EPYC).", "HSE06 band edges of Bi₄Ge₃O₁₂ over the zone, without and with spin–orbit coupling, each started from r²SCAN, in our DFT code (38 atoms): 4,048 s on 16 vCPUs (Intel Xeon)."]}